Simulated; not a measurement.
{"material": "perovskite SrTiO₃ with 1 Zr for Ti in 8 formula units, stress-free", "wanted": "its energy against competing phases", "series": ["perovskite SrTiO₃ with n times 1 Zr for Ti, in the lowest arrangement found, stress-free: the share changes", "perovskite SrTiO₃ with n times 1 Zr for Ti, with its cations in a quasi-random order, stress-free: the share changes", "perovskite SrTiO₃ with 1 M for Ti in 8 formula units, stress-free: M changes", "perovskite ATiO₃ with 1 Zr for Ti in 8 formula units, stress-free: A changes"], "method": "Plane-wave PAW DFT in VASP 6.6.1 (a patched build, r10), at 0 K and without spin, in a neutral periodic cell, Sr₈Ti₇ZrO₂₄. It has a cutoff of 600 eV, mostly the GW potentials, a correction for Pulay stress, and 8 k-points, moved a quarter of a step off Γ. The learned potential PET-MAD searched for distortions from 34 shaken starts, and PBEsol relaxed its lowest 2 minima and went on from the lowest. Each functional relaxed the atoms and the lattice itself, and went on downhill wherever a vibration at Γ was unstable, alone or with a strain, whose stiffness was taken from the learned potential. So only distortions with this cell's period were tried. Each other phase has its own search and relaxations, in a cell and on a k-mesh of its own. HSE06's energies are for the r²SCAN+rVV10 structures, as PBEsol's on a fine k-mesh plus the hybrid's change from it on a coarse one.", "definitions": "A formula unit is that of the undoped host, SrTiO₃, with its share of any added or missing atoms. Energies have no zero-point or thermal part, and no surfaces. A cell's framework is the bonds of the cations on Ti's sites, up to 1.3 times each one's mean length. The cell counts as its phase while it keeps most of the ideal framework's bonds, gains few others, and keeps roughly its shape, so it may be tilted, distorted, or rebuilt around a dopant. Coordinations are Hoppe's effective ones. Other compounds of these elements, which weren't tried, may lie lower.", "known_errors": ["These energies have no check against measurements for such oxides.", "In four cases, finer k-meshes moved these energies by up to 1.5 meV per formula unit (6% of that difference), and HSE06's by up to 4 meV (1% of that one).", "A doped cell is one arrangement, and not an average over them. So the arrangement, and the cell's shape, can decide the sign of a change, and of a trend with the share.", "The learned potential slightly favours polar forms. Of the first 135 cells that were searched again from another seed, two ended lower, by 1 and 4 meV per formula unit. "], "a_formula_unit_could_split_into": {"perovskite SrTiO₃": 0.875, "perovskite SrZrO₃": 0.125}, "its energy over the compounds into which it could split, in meV per formula unit": {"r²SCAN+rVV10": 44.7, "PBEsol": 38.6, "LDA": 46.7, "HSE06": 41.7, "methods_agree_on_the_sign": "yes"}, "each_phase_in_r²SCAN+rVV10": {"perovskite": {"space_group": "R3", "a_b_c_A": [3.929, 3.929, 3.929], "volume_per_formula_unit_A3": 60.64, "mean_bond_A_and_coordination": {"Sr": [2.728, 10.8], "Ti": [1.948, 5.7], "Zr": [2.058, 6.0]}, "framework's_bonds": {"ideal": 48, "lost": 0, "new": 0}, "largest_shift_from_an_ideal_site_A": 0.3, "HSE06_gap_eV": 3.77}, "perovskite SrTiO₃": {"space_group": "Cc", "a_b_c_A": [3.899, 3.899, 3.894], "volume_per_formula_unit_A3": 59.2, "mean_bond_A_and_coordination": {"Sr": [2.743, 11.7], "Ti": [1.949, 5.9]}, "framework's_bonds": {"ideal": 24, "lost": 0, "new": 0}, "largest_shift_from_an_ideal_site_A": 0.13, "HSE06_gap_eV": 3.49}, "perovskite SrZrO₃": {"space_group": "Pnma", "a_b_c_A": [4.103, 4.103, 4.095], "volume_per_formula_unit_A3": 68.93, "mean_bond_A_and_coordination": {"Sr": [2.671, 7.8], "Zr": [2.097, 6.0]}, "framework's_bonds": {"ideal": 24, "lost": 0, "new": 0}, "largest_shift_from_an_ideal_site_A": 0.45, "HSE06_gap_eV": 5.35}}, "run_times": ["a search with the learned potential PET-MAD, 3 runs (20 to 40 atoms): 70 to 222 s each on 16 vCPUs (AMD EPYC, Intel Xeon).", "PBEsol relaxation in VASP, 3 runs (40 atoms): 259 to 505 s each on 32 vCPUs (AMD EPYC, Intel Xeon).", "PBEsol forces on displaced atoms in VASP, 5 runs (40 atoms): 1,482 to 2,026 s each on 32 vCPUs (AMD EPYC, Intel Xeon).", "r²SCAN+rVV10 relaxation in VASP (40 atoms): 1,552 s on 32 vCPUs (AMD EPYC).", "PBEsol permittivity and Born charges by perturbation theory in VASP, 2 runs (40 atoms): 1,852 to 2,299 s each on 32 vCPUs (AMD EPYC).", "r²SCAN+rVV10 forces on displaced atoms in VASP, 3 runs (40 atoms): 960 to 1,280 s each on 32 vCPUs (AMD EPYC).", "r²SCAN+rVV10 relaxation under constant forces in VASP, 9 runs (40 atoms): 1,361 to 1,771 s each on 32 vCPUs (AMD EPYC, Intel Xeon).", "r²SCAN+rVV10 levels on a fine mesh in VASP (40 atoms): 818 s on 32 vCPUs (AMD EPYC).", "PBEsol relaxation under constant forces in VASP, 4 runs (40 atoms): 245 to 1,277 s each on 32 vCPUs (AMD EPYC, Intel Xeon).", "PBEsol levels on a fine mesh in VASP, 2 runs (40 atoms): 576 to 650 s each on 32 vCPUs (AMD EPYC, Intel Xeon).", "LDA relaxation in VASP (40 atoms): 542 s on 32 vCPUs (AMD EPYC).", "LDA forces on displaced atoms in VASP (40 atoms): 1,068 s on 32 vCPUs (AMD EPYC).", "LDA permittivity and Born charges by perturbation theory in VASP (40 atoms): 1,207 s on 32 vCPUs (AMD EPYC).", "LDA relaxation under constant forces in VASP, 3 runs (40 atoms): 535 to 1,252 s each on 32 vCPUs (AMD EPYC).", "LDA levels on a fine mesh in VASP (40 atoms): 725 s on 32 vCPUs (AMD EPYC).", "HSE06 single point in VASP, 3 runs (20 to 40 atoms): 371 to 1,324 s each on 32 vCPUs (AMD EPYC).", "dielectric-dependent hybrid single point in VASP (40 atoms): 1,040 s on 32 vCPUs (AMD EPYC).", "PBEsol relaxation in VASP, 4 runs (20 atoms): 110 to 316 s each on 16 vCPUs (AMD EPYC).", "PBEsol forces on displaced atoms in VASP, 4 runs (20 atoms): 511 to 1,289 s each on 16 vCPUs (AMD EPYC, Intel Xeon).", "r²SCAN+rVV10 relaxation in VASP, 3 runs (20 atoms): 293 to 1,237 s each on 16 vCPUs (AMD EPYC).", "PBEsol permittivity and Born charges by perturbation theory in VASP, 2 runs (20 atoms): 721 to 1,308 s each on 16 vCPUs (AMD EPYC).", "r²SCAN+rVV10 forces on displaced atoms in VASP, 5 runs (20 atoms): 593 to 840 s each on 16 vCPUs (AMD EPYC, Intel Xeon).", "LDA relaxation in VASP, 2 runs (20 atoms): 265 to 856 s each on 16 vCPUs (AMD EPYC).", "LDA forces on displaced atoms in VASP, 4 runs (20 atoms): 135 to 689 s each on 16 vCPUs (AMD EPYC).", "PBEsol levels on a fine mesh in VASP, 2 runs (20 atoms): 176 to 223 s each on 16 vCPUs (AMD EPYC)."]}